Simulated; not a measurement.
{"formula": "RaRuTeO6", "space_group": "P312", "property": "orbital make-up of the electronic states", "method": {"name": "r²SCAN, with Löwdin's projections of the states", "program": "our DFT code", "known_error": "In our tests on 61 crystals, our DFT code and VASP agreed within 0.05 eV on a centre and 1 point on a share nine times in ten, but another choice of orbitals often changes a share by 10 to 60% of itself, and typically moves a centre by 0.1 eV, or by 0.3 for an early metal's d and 0.7 for a metal's p."}, "notes": ["Our DFT code projects the states on free atoms' orbitals, made orthogonal by Löwdin's method, and our own script averages over energy, so counts and shares are approximate.", "A shell's centre is the mean energy of the middle 80% of its filled states, over all its element's atoms, and its marks are the means around their 10% and 90% points. Its count includes its share of the bonds, so a formally empty shell has one too.", "What a shell has below the lowest energy that is counted, as in the 2s bands of N, O and F, is left out, so its count can be short.", "Energies are from the valence-band top, and states are counted down to −12 eV, or −17 for Te 5s. A shell may have gaps between its marks, so its centre is a mean and needn't be a level. Weight in a distant band can pull a mark far out, and the centre too.", "The shares of the highest filled and the lowest empty state are means over any states that are degenerate with them. Those within 0.3 eV can differ, since a flatter band nearby can outweigh that state.", "The rest of the states lies in shells that aren't named, such as most elements' outer s, or in no orbital, as between the atoms. Most metals' empty p shells aren't projected on, so their neighbours' counts and shares take in part of that weight.", "The empty d shell of Ra is projected on for the shares, and not for the counts.", "The d shell of Ra is wide enough to take in part of the neighbours' states, so its weight in the filled states can be too high.", "These states are calculated without spin–orbit coupling, which would split Te 5p.", "The remaining notes are on the crystal's structure and ground state.", "Nearly all the compounds of Ra from which the hull is built are copies of like elements' compounds, so a missing competing phase is likelier than usual.", "The magnetic orders were compared without spin–orbit coupling, which is strong on Ru, and can change which is lowest.", "r²SCAN can choose the wrong magnetic order, or give one to a crystal that really has none."], "caution": "The crystal's structure or ground state is in some doubt; see the notes after the results.", "values": {"filled_shells": {"Ru 4d": {"electrons_per_atom": 5.8, "centre_eV": -3.7, "lower_mark_eV": -7.1, "upper_mark_eV": -0.5}, "Te 5s": {"electrons_per_atom": 0.8, "centre_eV": -10.72, "lower_mark_eV": -11.4, "upper_mark_eV": -5.1}, "Te 5p": {"electrons_per_atom": 1.3, "centre_eV": -6.9, "lower_mark_eV": -7.6, "upper_mark_eV": -4.1}, "O 2p": {"electrons_per_atom": 5.0, "centre_eV": -4.21, "lower_mark_eV": -7.4, "upper_mark_eV": -2.4}}, "shares_within_0.3_eV_of_the_valence_band_top_percent": {"Ru 4d": 67, "O 2p": 27, "Te 5s": 2, "Te 5p": 1, "Ra 6d": 1, "the rest": 2}, "shares_within_0.3_eV_of_the_conduction_band_bottom_percent": {"Ru 4d": 68, "O 2p": 27, "Te 5p": 1, "Te 5s": 1, "Ra 6d": 1, "the rest": 2}, "shares_of_the_highest_filled_state_percent": {"Ru 4d": 69, "O 2p": 27, "Te 5p": 2, "Ra 6d": 1, "the rest": 1}, "shares_of_the_lowest_empty_state_percent": {"Ru 4d": 64, "O 2p": 28, "Te 5s": 3, "Ra 6d": 1, "the rest": 3}}, "structure": {"cell": {"a": 5.289, "c": 5.94}, "sites": [["Ra", "1a", 0, 0, 0], ["Ru", "1d", "1/3", "2/3", 0.5], ["Te", "1f", "2/3", "1/3", 0.5], ["O", "6l", 0.3936, 0.0064, 0.6866]], "relaxed_in": "r²SCAN", "starting_structure": "a guess, made by putting other elements into another crystal's structure, with its cell estimated from like compounds, by learned potentials and a fit to DFT's volumes"}, "ground_state": {"method": "r²SCAN", "program": "our DFT code", "energy_above_hull_meV_per_atom": 0, "magnetic_order": "antiferromagnetic"}, "notes_on_the_results": {"notes": ["The remaining notes are on the crystal's structure and ground state.", "Without a U, the gap in r²SCAN of a compound with moments on an open d shell can be several times too narrow."]}, "run_times": {"this_property": ["Our DFT code, r²SCAN single point with density of states, 2 runs (18 atoms, 147 k-points, 720-point k-mesh for the density of states, spin-polarised): 74 to 81 s each on 16 vCPUs (Intel Xeon).", "Of these, the runs added for the analysis of the shells (methods run: r²SCAN) used 22 vCPU-minutes.", "Of these, the runs added for the analysis of the band edges (methods run: r²SCAN) used 20 vCPU-minutes.", "A calculation may also rest on runs that weren't added for it."]}}